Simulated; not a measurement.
{"property": "segregation of a dopant, solute or vacancy to a planar fault", "host": "AlN", "host_structure": "wurtzite", "fault": "inversion domain boundary of the type IDB* on (1 0 -1 0)", "guest": "C on a site of Al, at a charge of +1", "series": ["Guests on sites of Al at the inversion domain boundary of the type IDB* on (1 0 -1 0) in wurtzite AlN"], "definition": "A segregation energy is that of the cell with the guest at a site, less that with it at the reference, 9.0 Å from the fault's middle. A negative one means that the fault binds the guest. The two elements change places across the boundary, and one side is shifted by c/2, so that as built no like atoms bond. The cell has a uniform background of opposite charge, and no free carriers. The record is for this charge alone, which needn't be the stable one.", "method": "r²SCAN, with plane waves and PAW, in a fixed periodic cell of 336 sites, in which the faults lie 19 Å apart and the guest 9.3 Å from its images. The learned potential PET-MAD, which knows no charge, relaxed 24 starts, with the guest or its neighbours pushed off each site. r²SCAN relaxed every atom, from each ideal site, shaken and without symmetry. The plane waves faded out smoothly about a cutoff of 510 eV, with Gaussian smearing of 0.01 eV, and energies are taken to zero width. The k-mesh was 2×2×1, shifted off Γ. The DFT code's search for lower electronic states ran on each final structure, and included magnetic ones. HSE06 and PBEsol repeated the main sites as single points on r²SCAN's structures, at 480 and 480 eV. The structures were scaled by 1.002 for PBEsol, which brings the pure host to that functional's own volume. There is no spin–orbit coupling, and no vibration or temperature. Neighbours are listed out to 2.30 Å, or to 1.22 times the nearest one's distance if that is more.", "known_errors": "No segregation energy has been checked against a measurement. Wider or longer cells moved ten guests' energies by 0.003 eV (3%) on average, and at most by 0.019. A search with about three times the starts, and harder shakes, changed one of 32 cases drawn at random by over 0.01 eV: an interstitial H, by 0.08. None of those guests had a lone pair.", "segregation_energy_on_the_site_nearest_the_fault's_middle_eV": {"r2SCAN": -0.169, "HSE06": -0.182, "PBEsol": -0.152}, "agreement": "The methods agree on the sign. They span 0.03, or 18% of their mean size.", "lowest_site_near_the_fault": {"height_ang": -1.8, "segregation_energy_eV": {"r2SCAN": -0.177, "HSE06": -0.188, "PBEsol": -0.189}}, "sites": [{"height_ang": -0.94, "segregation_energy_eV": {"r2SCAN": -0.169, "HSE06": -0.182, "PBEsol": -0.152}, "r2SCAN": {"without_the_guest": {"neighbours_ang": "2 N at 1.874, 1 N at 1.883, 1 N at 1.921", "bader_charge_e": 2.5}, "neighbours_ang": "1 N at 1.549, 3 N at 1.577", "move_off_the_site_ang": 0.09, "bader_charge_e": 1.01, "gap_on_a_mesh_that_misses_the_band_edges_eV": 4.27}}, {"height_ang": -1.8, "segregation_energy_eV": {"r2SCAN": -0.177, "HSE06": -0.188, "PBEsol": -0.189}, "r2SCAN": {"without_the_guest": {"neighbours_ang": "2 N at 1.871, 1 N at 1.890, 1 N at 1.896", "bader_charge_e": 2.51}, "neighbours_ang": "1 N at 1.561, 2 N at 1.569, 1 N at 1.578", "move_off_the_site_ang": 0.02, "bader_charge_e": 1.03, "gap_on_a_mesh_that_misses_the_band_edges_eV": 4.32}}, {"height_ang": -3.61, "segregation_energy_eV": {"r2SCAN": 0.029}, "r2SCAN": {"without_the_guest": {"neighbours_ang": "2 N at 1.887, 2 N at 1.895", "bader_charge_e": 2.5}, "neighbours_ang": "1 N at 1.565, 1 N at 1.575, 2 N at 1.585", "move_off_the_site_ang": 0.03, "bader_charge_e": 1.0, "gap_on_a_mesh_that_misses_the_band_edges_eV": 4.28}}, {"height_ang": -4.5, "segregation_energy_eV": {"r2SCAN": -0.023}, "r2SCAN": {"without_the_guest": {"neighbours_ang": "3 N at 1.888, 1 N at 1.901", "bader_charge_e": 2.5}, "neighbours_ang": "2 N at 1.571, 2 N at 1.586", "move_off_the_site_ang": 0.02, "bader_charge_e": 1.0, "gap_on_a_mesh_that_misses_the_band_edges_eV": 4.35}}, {"height_ang": -7.19, "segregation_energy_eV": {"r2SCAN": -0.005}, "r2SCAN": {"without_the_guest": {"neighbours_ang": "3 N at 1.888, 1 N at 1.900", "bader_charge_e": 2.5}, "neighbours_ang": "2 N at 1.569, 2 N at 1.588", "move_off_the_site_ang": 0.03, "bader_charge_e": 1.0, "gap_on_a_mesh_that_misses_the_band_edges_eV": 4.4}}, {"height_ang": 8.98, "role": "the reference", "stands_at_eV": 0.0, "r2SCAN": {"without_the_guest": {"neighbours_ang": "3 N at 1.888, 1 N at 1.900", "bader_charge_e": 2.5}, "neighbours_ang": "2 N at 1.569, 2 N at 1.588", "move_off_the_site_ang": 0.03, "bader_charge_e": 1.0, "gap_on_a_mesh_that_misses_the_band_edges_eV": 4.4}}], "clean_fault_r2SCAN": {"energy_mJ_per_m2": 245, "expansion_along_the_normal_ang": 0.029, "volume_for_each_site_ang3": 10.42}, "perfect_crystal_r2SCAN": {"space_group": "P6_3mc (186)", "unstrained_cell_to_which_the_indices_refer": {"a_ang": 3.107, "b_ang": 3.107, "c_ang": 4.979, "alpha": 90.0, "beta": 90.0, "gamma": 120.0}, "bulk_modulus_at_fixed_shape_and_sites_GPa": 211, "unstrained_gap_eV": 4.91}, "structures_r2SCAN": {"about": "The atoms are those nearest the guest, in Å from it, with z along the fault's normal.", "cell_ang": [[9.321, 0.0, 0.0], [0.0, 9.958, 0.0], [0.0, 0.0, 37.73]], "at_a_height_of_-0.94_ang": ["C 0.000 0.000 0.000", "N 0.000 -1.547 -0.071", "N 0.000 0.231 1.559", "N -1.291 0.569 -0.708", "N 1.291 0.569 -0.708", "Al 0.000 -1.690 1.836", "Al -1.565 -2.360 -0.879", "Al 1.565 -2.360 -0.879", "Al -1.497 0.050 -2.637", "Al 1.497 0.050 -2.637", "Al -1.492 2.532 -0.804", "Al 1.492 2.532 -0.804", "Al 3.073 0.081 0.022", "Al -3.073 0.081 0.022", "Al -1.553 0.797 2.653", "Al 1.553 0.797 2.653", "N 0.000 3.199 0.032"], "at_the_reference": ["C 0.000 0.000 0.000", "N 0.000 -0.520 -1.479", "N 0.000 1.569 0.006", "N 1.299 -0.523 0.750", "N -1.299 -0.523 0.750", "Al 0.000 2.397 -1.786", "Al 1.554 2.394 0.901", "Al -1.554 2.394 0.901", "Al 0.000 -2.499 -1.725", "Al 1.503 -2.498 0.873", "Al -1.503 -2.498 0.873", "Al 1.562 -0.007 -2.615", "Al -1.562 -0.007 -2.615", "Al 1.497 -0.008 2.667", "Al -1.497 -0.008 2.667", "Al 3.078 -0.010 -0.028", "Al -3.078 -0.010 -0.028", "N 0.000 -3.158 0.009"]}, "run_times": ["r²SCAN relaxation of the perfect crystal, in the DFT code (4 atoms): 10 s on 8 vCPUs (AMD EPYC).", "a search of a boundary's structures on the learned potential PET-MAD (56 atoms): 50 s on 16 vCPUs (AMD EPYC).", "r²SCAN relaxation of a fault, with single points of it and of the perfect crystal, in the DFT code (56 atoms): 285 s on 16 vCPUs (AMD EPYC).", "a search of a guest's sites and forms on the learned potential PET-MAD (336 atoms): 200 s on 16 vCPUs (AMD EPYC).", "r²SCAN runs of the wide cell without a guest, in the DFT code, 2 runs (336 atoms): 72 to 100 s each on 16 vCPUs (AMD EPYC, Intel Xeon).", "r²SCAN relaxation and single point of a guest at one site, in the DFT code, 6 runs (336 atoms): 518 to 1,850 s each on 16 vCPUs (Intel Xeon).", "HSE06 single points on r²SCAN's structures, in the DFT code (336 atoms): 76 s on one H100.", "PBEsol search for the perfect crystal's volume, in the DFT code (4 atoms): 4 s on 8 vCPUs (AMD EPYC).", "PBEsol single points on r²SCAN's structures, in the DFT code, 3 runs (336 atoms): 109 to 279 s each on 16 vCPUs (AMD EPYC, Intel Xeon, Intel Xeon 6975P-C)."]}